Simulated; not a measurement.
{"material": "P-3m1 HfS₂(0001) on R-3m KPrO₂(0001)", "family": "junctions of semiconductors and insulators", "design": {"substrate": "KPrO2", "film": "HfS2", "fit": 1}, "method": "One abrupt interface between two stoichiometric slabs in vacuum, at 0 K, with the film strained to the substrate. Indices are on the axes of each space group's standard setting. Each crystal was relaxed beforehand in r²SCAN+rVV10 in VASP. The learned potential PET-MAD ranked its faces and endings, and with D3 chose the arrangement, and but for magnetic metals and some other magnets set the film's thinning and inner displacements and each slab's far face, which DFT holds as they are. r²SCAN+rVV10 in our DFT code (PAW, 480 eV, dipole correction) relaxed up to 6 Å on each side of the interface, and the same atoms of each slab alone, for up to three pairs of endings. The values are those of the pair with the highest work of separation less the cost of its two cuts, which is the potential's less what the bare slabs gain in DFT. Band edges are those of the unstrained bulk crystals in HSE06, plus any spin–orbit shift from r²SCAN in VASP, lined up by the atoms' potentials in each slab's middle, and followed to the interface along any field there.", "check_against_measurements": {"summary": "The valence offsets were compared with published measurements on 103 pairs, whatever face was measured, and the conduction offsets on 40, many of them derived from measured gaps. They were 0.91 and 0.93 eV off (root mean square). Half of the valence offsets were within 0.38 eV, but 19 missed by over 1 eV, and the worst by 3.9 eV. Sorted afterwards, those with a face that is said to be made neutral by a partly filled plane, or with a warning of a field, did no better than predicting no change, and those with a gap of over 6 eV were about 1.2 eV off. The work and the dipole are unchecked. About a fifth of the library was added after this comparison: most of its magnets, ordered alloys and semimetals, every crystal of over 24 atoms, and those with Pr, Nd or a noble gas.", "properties": {"valence offset": {"bar": "missed, with a mean error in a change of 0.92 eV, against a bar of 0.35 and 1.76 for predicting no change", "least_change_taken_as_resolved": "0.95 eV"}, "conduction offset": {"bar": "missed, with a mean error in a change of 0.70 eV, against a bar of 0.35 and 1.42 for predicting no change", "least_change_taken_as_resolved": "0.95 eV"}}}, "warnings": ["The 4f electrons of Pr are held in the core, as for a trivalent atom, by pslibrary's PAW files with an added f projector that was set by agreement with VASP.", "In real KPrO₂, 4f levels can lie inside this gap, which may then be narrower by over 1 eV, with a higher valence edge, and neither code has them.", "Nothing tests how far the two crystals would react in time, or whether this interface could be grown. Other faces, endings or oxygen contents can give very different values."], "caution": "Some of these results are doubtful; see the notes after them.", "substrate": {"formula": "KPrO2", "space_group": "R-3m", "lattice_lengths_A": [3.647, 3.647, 18.618], "face": "(0001)", "cells_in_the_ending": 2, "outer_planes_before_relaxing": "K, O₂ at 1.9 Å", "on_the_relaxed_bare_face": "each element's outermost atom lies at a depth of 0.0 Å for K, 1.5 Å for O and 2.7 Å for Pr", "hse06_gap_eV": 5.02, "r2scan_rvv10_gap_without_spin_orbit_coupling_eV": 4.01, "spin_orbit_coupling_included": true, "bare_ionisation_energy_eV": 2.59, "bare_electron_affinity_eV": -2.43}, "film": {"formula": "HfS2", "space_group": "P-3m1", "lattice_lengths_A": [3.63, 3.63, 5.885], "face": "(0001)", "cells_in_the_ending": 1, "outer_planes_before_relaxing": "S, Hf at 1.4 Å, S at 2.9 Å", "on_the_relaxed_bare_face": "each element's outermost atom lies at a depth of 0.0 Å for S and 1.4 Å for Hf", "note": "The lattice lengths are the unstrained crystal's, and the bare levels the strained film's.", "hse06_gap_eV": 1.85, "r2scan_rvv10_gap_without_spin_orbit_coupling_eV": 1.33, "spin_orbit_coupling_included": true, "bare_ionisation_energy_eV": 6.84, "bare_electron_affinity_eV": 5.0}, "fit": "2 cells of HfS₂(0001) on 2 of KPrO₂(0001), with [11-20] along [11-20], in 23.0 Å² and 48 atoms; the film is strained by +0.5% and +0.5% in the plane and −0.1% along its normal", "values": {"valence_offset_eV": -0.92, "conduction_offset_eV": -4.1, "work_of_separation_J_per_m2": 0.42, "shortest_distance_across_A": 3.32, "interface_dipole_eV": 3.33, "alignment": "staggered (type II), with the lower conduction edge in HfS₂ and the higher valence edge in KPrO₂"}, "standard_errors": {}, "definitions": {"valence_offset_eV": "The film's valence edge less the substrate's.", "conduction_offset_eV": "The film's conduction edge less the substrate's.", "work_of_separation_J_per_m2": "The energy to part the interface into two relaxed slabs, with the film still strained.", "shortest_distance_across_A": "The shortest distance between an atom of the substrate and one of the film.", "interface_dipole_eV": "How far joining raises the film's levels against the substrate's, from where a common vacuum level puts them."}, "search": ["the learned potential PET-MAD, with D3's dispersion, relaxed 32 placings, and has a work of separation of 0.88 J/m² for this one", "KPrO₂(0001) is made neutral by a partly filled outer plane, and ends, before relaxing and in 2 cells of its face, in K, O₂ at 1.9 Å", "HfS₂ ends, before relaxing and in one cell of its face, in S, Hf at 1.4 Å, S at 2.9 Å", "the potential has no spin, and was given La in place of Pr"], "other_endings": [], "bonding": "shortest distance across 3.32 Å (S–K, the film's atom first); contacts within 1.17 times their covalent radii and 0.7 Å of both atoms' shortest: S–K 13.0 per nm² at 3.32–3.34 Å", "structure": {"cell_A": [[-1.824, 3.158, 0.0], [-5.471, -3.158, 0.0], [0.0, 0.0, 56.0]], "symbols": "K O O Pr Pr O O K K O O Pr Pr O O K K O O Pr Pr O O K S Hf S S Hf S S Hf S S Hf S S Hf S S Hf S S Hf S S Hf S", "substrate_atoms": 24, "positions_from_the_learned_potential_A": [[-3.82, -0.1, 7.41], [-5.42, -1.02, 9.19], [-1.94, -1.12, 8.99], [-1.82, 1.06, 10.15], [-3.66, -2.11, 10.4], [-3.61, 0.03, 11.56], [-1.89, 3.12, 11.48], [-1.82, -1.05, 13.39], [-5.47, -1.05, 13.39], [-3.65, -2.11, 15.28], [-1.82, 1.05, 15.28], [-5.47, -3.16, 16.49], [-3.65, 0.0, 16.49], [-1.82, -1.05, 17.7], [-5.47, -1.05, 17.7], [-1.82, 1.05, 19.59], [-3.65, -2.11, 19.59], [-3.68, -0.02, 21.34], [-5.41, -3.12, 21.43], [-5.48, -1.05, 22.8], [-1.82, -1.05, 22.55], [-1.88, 1.02, 23.7], [-3.55, -2.04, 23.87], [-3.48, 0.12, 25.63], [-3.48, 0.17, 48.59], [-3.49, -1.94, 47.16], [-1.66, -0.88, 45.73], [-3.48, 0.17, 42.72], [-3.48, -1.93, 41.29], [-1.66, -0.88, 39.87], [-3.48, 0.17, 36.84], [-3.48, -1.93, 35.41], [-1.66, -0.88, 33.99], [-3.48, 0.14, 31.02], [-3.49, -1.97, 29.62], [-1.66, -0.91, 28.14], [-5.31, -2.98, 48.59], [-1.66, 1.22, 47.16], [-5.31, -0.88, 45.73], [-5.31, -2.98, 42.72], [-1.66, 1.23, 41.29], [-5.31, -0.88, 39.87], [-5.31, -2.98, 36.84], [-1.66, 1.23, 35.41], [-5.31, -0.88, 33.99], [-5.31, -3.02, 31.02], [-1.66, 1.2, 29.62], [-5.31, -0.91, 28.15]], "relaxed_positions_A": [[-3.82, -0.1, 7.41], [-5.42, -1.02, 9.19], [-1.94, -1.12, 8.99], [-1.82, 1.06, 10.15], [-3.66, -2.11, 10.4], [-3.61, 0.03, 11.56], [-1.89, 3.12, 11.48], [-1.82, -1.05, 13.39], [-5.47, -1.05, 13.39], [-3.65, -2.11, 15.28], [-1.82, 1.05, 15.28], [-5.47, -3.16, 16.49], [-3.65, 0.0, 16.49], [-1.82, -1.05, 17.7], [-5.47, -1.05, 17.7], [-1.82, 1.05, 19.59], [-3.65, -2.11, 19.59], [-3.69, -0.02, 21.4], [-5.4, -3.12, 21.5], [-5.47, -1.05, 22.83], [-1.81, -1.04, 22.57], [-1.9, 1.02, 23.75], [-3.53, -2.03, 23.92], [-3.48, 0.11, 25.6], [-3.49, 0.15, 48.66], [-3.5, -1.97, 47.24], [-1.67, -0.91, 45.81], [-3.49, 0.14, 42.8], [-3.49, -1.96, 41.37], [-1.67, -0.91, 39.94], [-3.49, 0.14, 36.92], [-3.49, -1.96, 35.49], [-1.67, -0.91, 34.06], [-3.49, 0.13, 31.06], [-3.49, -1.97, 29.64], [-1.66, -0.92, 28.18], [-5.32, -3.01, 48.66], [-1.67, 1.19, 47.24], [-5.32, -0.91, 45.81], [-5.32, -3.01, 42.8], [-1.67, 1.2, 41.37], [-5.32, -0.91, 39.94], [-5.32, -3.01, 36.92], [-1.67, 1.2, 35.49], [-5.32, -0.91, 34.06], [-5.32, -3.03, 31.06], [-1.66, 1.19, 29.64], [-5.31, -0.92, 28.18]], "largest_force_eV_per_A": 0.012}, "notes_on_the_results": {"warnings": ["Alone, the slab of KPrO₂ has states deep in its gap, as a face that isn't fully reconstructed does. Its bare levels, the dipole and the work may therefore be far from a real surface's, and so may the line-up where the crystals hardly bond."]}, "run_times": ["structure search with the learned potential PET-MAD and D3 (48 atoms): 59 s on 16 vCPUs (Intel Xeon).", "r²SCAN+rVV10 potentials and edges of a bulk crystal in our DFT code, 2 runs (3 to 4 atoms): 5 to 7 s each on 16 vCPUs (AMD EPYC).", "HSE06 band edges of a bulk crystal in our DFT code (4 atoms): 38 s on 16 vCPUs (AMD EPYC).", "HSE06 band edges of a bulk crystal in our DFT code (3 atoms): 8 s on 16 vCPUs (AMD EPYC).", "r²SCAN+rVV10 relaxation of a slab in our DFT code, 3 runs (24 to 48 atoms): 20 to 540 s each on 16 vCPUs (AMD EPYC).", "r²SCAN+rVV10 single point of a slab in our DFT code, 3 runs (24 to 48 atoms): 15 to 153 s each on 16 vCPUs (AMD EPYC)."]}